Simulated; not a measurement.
{"series": "Paramagnetic pairs with As on a site of Si in 4H-SiC, at the charge +1", "what_changes": "its partner (a small v is a vacancy)", "about": "These values are gathered from the members' own records, and the series may have further members that aren't given here. A pair of members is compared in the methods that have both. The methods disagree on it if two put it in opposite orders, each by more than any stated margin, and it's otherwise too close to tell if one is within that margin. Signs are counted likewise. A percentage is null where the mean size is within the margin. Agreement between methods doesn't show that they're right.", "quantities": [{"quantity": "the principal hyperfine coupling of ¹³C, for the shell and along the axis where it's largest in HSE06, in MHz", "methods_and_checks": ["These are calculated by DFT in VASP, in HSE06, a dielectric-dependent PBE0, r²SCAN and PBEsol, all at HSE06's static structure, with no spin–orbit coupling. Even in the hybrids, a small isotropic part can be off by tens of per cent or more for that reason, as each record's tests on radicals show. Each cell has one k-point. For the same spin density a coupling goes as 1/S. Against measured couplings, HSE06's median error in size was 7% for nuclei other than transition-metal guests' own, which passed our check, and 39% for those, which missed it: d³ and d⁵ ions were too small, and the d⁷ and d⁸ ions of Co, Ni and Cu too large."], "members": [{"member": "B_C, S = 1/2", "note": "on the quasi-cubic site of C and the quasi-cubic site of Si; its spin is spread widely", "HSE06": 36.4, "DD-PBE0": 32.5, "r²SCAN": 39.7, "PBEsol": 24.4}, {"member": "Cl_C, S = 1/2", "note": "on the hexagonal site of C and the hexagonal site of Si", "HSE06": 30.9, "DD-PBE0": 30.1, "r²SCAN": 33.9, "PBEsol": 27.5}, {"member": "F_C, S = 1/2", "note": "on the hexagonal site of Si and the quasi-cubic site of C", "HSE06": 49.2, "DD-PBE0": 49.6, "r²SCAN": 57.6, "PBEsol": 50.5}, {"member": "H_i, S = 1/2", "note": "on the quasi-cubic site of Si; never the lowest charge", "HSE06": 179.0, "DD-PBE0": 175.0, "r²SCAN": 187.0, "PBEsol": 164.0}, {"member": "Mg_Si, S = 1", "note": "on the hexagonal site of Si and the quasi-cubic site of Si", "HSE06": 68.9, "DD-PBE0": 61.0, "r²SCAN": 79.2}, {"member": "N_C, S = 1/2", "note": "on the hexagonal site of C and the quasi-cubic site of Si. In PBEsol this coupling differs between the one k-point and a mesh by 13% of the larger.", "HSE06": 23.6, "DD-PBE0": 22.9, "r²SCAN": 28.8, "PBEsol": 20.6}, {"member": "N_i, S = 1/2", "note": "on the quasi-cubic site of Si", "HSE06": 208.0, "DD-PBE0": 197.0, "r²SCAN": 265.0, "PBEsol": 170.0}, {"member": "Sc_Si, S = 1/2", "note": "on the hexagonal site of Si and the quasi-cubic site of Si", "HSE06": 172.0, "DD-PBE0": 154.0, "r²SCAN": 202.0, "PBEsol": 101.0}, {"member": "V_Si, S = 1/2", "note": "on the hexagonal site of Si and the quasi-cubic site of Si", "HSE06": -22.3, "DD-PBE0": -20.1, "r²SCAN": -17.9, "PBEsol": -17.4}]}, {"quantity": "the principal hyperfine coupling of ²⁹Si, for the shell and along the axis where it's largest in HSE06, in MHz", "methods_and_checks": ["These are calculated by DFT in VASP, in HSE06, a dielectric-dependent PBE0, r²SCAN and PBEsol, all at HSE06's static structure, with no spin–orbit coupling. Even in the hybrids, a small isotropic part can be off by tens of per cent or more for that reason, as each record's tests on radicals show. Each cell has one k-point. For the same spin density a coupling goes as 1/S. Against measured couplings, HSE06's median error in size was 7% for nuclei other than transition-metal guests' own, which passed our check, and 39% for those, which missed it: d³ and d⁵ ions were too small, and the d⁷ and d⁸ ions of Co, Ni and Cu too large."], "members": [{"member": "B_C, S = 1/2", "note": "on the quasi-cubic site of C and the quasi-cubic site of Si; its spin is spread widely", "HSE06": -33.0, "DD-PBE0": -29.4, "r²SCAN": -27.6, "PBEsol": -27.1}, {"member": "Cl_C, S = 1/2", "note": "on the hexagonal site of C and the hexagonal site of Si", "HSE06": -185.0, "DD-PBE0": -171.0, "r²SCAN": -200.0, "PBEsol": -142.0}, {"member": "F_C, S = 1/2", "note": "on the hexagonal site of Si and the quasi-cubic site of C", "HSE06": -529.0, "DD-PBE0": -491.0, "r²SCAN": -573.0, "PBEsol": -402.0}, {"member": "H_i, S = 1/2", "note": "on the quasi-cubic site of Si; never the lowest charge", "HSE06": -49.3, "DD-PBE0": -48.9, "r²SCAN": -50.3, "PBEsol": -47.5}, {"member": "Mg_Si, S = 1", "note": "on the hexagonal site of Si and the quasi-cubic site of Si", "HSE06": 15.2, "DD-PBE0": 13.4, "r²SCAN": 14.2, "PBEsol": 8.73}, {"member": "N_C, S = 1/2", "note": "on the hexagonal site of C and the quasi-cubic site of Si. In PBEsol this coupling differs between the one k-point and a mesh by 20% of the larger.", "HSE06": -34.5, "DD-PBE0": -34.2, "r²SCAN": -35.7, "PBEsol": -33.5}, {"member": "N_i, S = 1/2", "note": "on the quasi-cubic site of Si", "HSE06": -82.3, "DD-PBE0": -82.9, "r²SCAN": -86.3, "PBEsol": -84.1}, {"member": "Sc_Si, S = 1/2", "note": "on the hexagonal site of Si and the quasi-cubic site of Si", "HSE06": 30.4, "DD-PBE0": 26.6, "r²SCAN": 27.3, "PBEsol": 16.1}, {"member": "V_Si, S = 1/2", "note": "on the hexagonal site of Si and the quasi-cubic site of Si", "HSE06": -44.3, "DD-PBE0": -47.7, "r²SCAN": -52.4, "PBEsol": -56.3}], "agreement": {"margin": 1.0, "all methods": {"on_each_member's_sign": {"agree": 9, "disagree": 0}, "on_each_pair's_order": {"agree": 35, "disagree": 1}}, "DD-PBE0 against HSE06": {"on_each_member's_sign": {"agree": 9, "disagree": 0}, "on_each_pair's_order": {"agree": 36, "disagree": 0}, "mean_difference": 5.19, "mean_absolute_difference_as_percent_of_the_mean_size": 6.6, "mean_absolute_difference_in_changes_between_members_as_percent_of_their_mean_size": 7.8}, "r²SCAN against HSE06": {"on_each_member's_sign": {"agree": 9, "disagree": 0}, "on_each_pair's_order": {"agree": 35, "disagree": 1}, "mean_difference": -8.0, "mean_absolute_difference_as_percent_of_the_mean_size": 8.3, "mean_absolute_difference_in_changes_between_members_as_percent_of_their_mean_size": 8.7}, "PBEsol against HSE06": {"on_each_member's_sign": {"agree": 9, "disagree": 0}, "on_each_pair's_order": {"agree": 35, "disagree": 1}, "mean_difference": 16.0, "mean_absolute_difference_as_percent_of_the_mean_size": 21.3, "mean_absolute_difference_in_changes_between_members_as_percent_of_their_mean_size": 25.7}}}]}